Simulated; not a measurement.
{"title": "Diffusion of Cu through Ta₄N₅, as an interstitial", "series": ["Cu in conducting nitrides, between the sites", "Guests in Ta₄N₅, between the sites"], "method": "Plane-wave PAW DFT in our DFT code, in a neutral periodic cell of the ideal crystal, of fixed size, at 0 K, with no zero-point energy or spin–orbit coupling. The learned potentials PET-MAD-S 1.6 and PET-OMat-S 1.0 proposed starting structures, and give none of the values. r²SCAN relaxed them with quicker settings: a 2×2×2 k-mesh, a smearing of 0.2 eV, coarser grids, larger cores for a host's late metals, and plane waves that fade out around 390 eV. r²SCAN's energies are single points at those structures, on a 5×5×5 mesh (interpolated from a coarser one) with that cutoff at 510 eV and a search for lower electronic and magnetic states, and are extrapolated from a smearing of 0.1 eV to none. PBEsol, RPBE and optB86b-vdW gave single points on the coarse mesh, with spin only where r²SCAN has moments and with those structures stretched to each one's own lattice, and take r²SCAN's correction for the mesh. HSE06 did likewise at r²SCAN's lattice, for r²SCAN's lowest form and highest saddle alone, though a hybrid on so coarse a mesh is unreliable in a conductor. Tantalum has 13 valence electrons.", "search": "As the barrier was high, each potential first led a narrow search of its own. Since a low form had been set aside, a wider search let a displaced atom go about 6.2 Å from the guest, in place of 4.7. That one isn't kept. In the one that is, the potential found 24 forms and tried 201 paths between them. Over all the searches, r²SCAN made 98 relaxations, screened the saddles that could matter by single points, and made 76 climbing-image elastic bands, from bent starts. No saddle's vibrations were calculated. The search lets the guest push out a host atom that stays near, but adds no other defect to the ideal crystal. This is diffusion through the perfect lattice, while in a real film grain boundaries are often much faster.", "definitions": "The migration barrier is the highest saddle of the lowest path found on which the guest can travel without end, over the defect's lowest form. The highest saddle over the guest's own element is the solution energy plus the barrier. The guest comes from face-centred cubic Cu. A relaxation volume is by how much the defect would swell the crystal at a fixed shape (which the bulk modulus also assumes), and directions are on the conventional cell's three axes.", "known_errors": "Interstitials' barriers in compounds haven't been checked against measurements. In tests, a final mesh 1.6 times as dense moved 9 barriers by 0.01 eV on average (0.4% of their size, and 0.03 eV at most), and 21 vacancies' formation energies by 0.03 eV on average (1.4% of their size, and 0.13 eV at most). Cells of twice the size moved 14 barriers by 0.09 eV on average (3.0% of their size, and 0.39 eV at most), and 12 vacancies' formation energies by 0.07 eV on average (2.3% of their size, and 0.29 eV at most). VASP in our DFT code's place moved 7 barriers by 0.01 eV on average (0.3% of their size, and 0.02 eV at most), and 4 vacancies' formation energies by 0.01 eV on average (0.3% of their size, and 0.02 eV at most). The search can miss a lower path or form. Of 53 routes that a test searched again, twice as hard and with other potentials, 4 ended with a saddle or a resting form over 0.1 eV lower, and 2 with one that much higher, by up to 23% of the barrier. ", "host": {"name": "Ta₄N₅", "structure": "rock salt with ordered vacancies on a fifth of the metal sites", "space_group": "I4/m (87)", "r²SCAN lattice constants, Å": [6.864, 6.864, 4.267], "r²SCAN bulk modulus, GPa": 311, "supercell": "135 sites, at least 12.6 Å from their images", "formation energy, eV per atom": {"r²SCAN": -1.26, "PBEsol": -1.26, "RPBE": -0.89, "optB86b-vdW": -1.26}, "r²SCAN mean Bader charges, e": {"Ta": 2.19, "N": -1.75}, "r²SCAN chemical potentials, in eV from the pure elements'": {"Ta-rich": {"Ta": 0.0, "N": -2.27}, "N-rich (where Ta vacancies cost nothing)": {"Ta": -1.96, "N": -0.7}}}, "values": {"migration barrier, eV": {"r²SCAN": 4.18, "PBEsol": 4.69, "RPBE": 4.04, "optB86b-vdW": 4.44, "HSE06": 4.25}, "solution energy, eV": {"r²SCAN": 2.53, "PBEsol": 2.41, "RPBE": 2.72, "optB86b-vdW": 2.4}, "highest saddle over the guest's own element, eV": {"r²SCAN": 6.7, "PBEsol": 7.1, "RPBE": 6.76, "optB86b-vdW": 6.84}, "directions": "That barrier is for travel along [0 0 1] or any equivalent.", "migration barrier in all three dimensions (an upper bound), eV": {"r²SCAN": 4.78, "PBEsol": 5.05, "RPBE": 4.51, "optB86b-vdW": 4.87}, "agreement": "r²SCAN, PBEsol, RPBE and optB86b-vdW put the migration barrier from 4.04 to 4.69 eV, a spread of 16% of r²SCAN's value."}, "rates": {"about": "Each is log₁₀ of a rate in s⁻¹, as ν exp(−E/kT) with that functional's energy. ν is 4.8 THz, the frequency in a sine-shaped well of the limiting hop's r²SCAN height, length and mass. That leaves out the entropy and the number of equivalent hops, which can add two or more decades, and an error of 0.1 eV is 0.75 decades at 400 °C.", "one interstitial's passages over the highest saddle": {"100 °C": {"r²SCAN": -43.7, "PBEsol": -50.6, "RPBE": -41.9, "optB86b-vdW": -47.3}, "400 °C": {"r²SCAN": -18.6, "PBEsol": -22.4, "RPBE": -17.6, "optB86b-vdW": -20.5}, "800 °C": {"r²SCAN": -6.9, "PBEsol": -9.3, "RPBE": -6.3, "optB86b-vdW": -8.2}}}, "the lowest form, in r²SCAN": {"form": "The guest lies off the sites, 2.07 Å from the nearest.", "guest's nearest atoms' distances, Å": {"N": [2.12, 2.13, 2.13, 2.21, 2.37, 2.38]}, "guest's Bader charge, e": 0.71, "guest's Bader volume, Å³": 9.1, "guest's moment, μB": 0.0, "relaxation volume, Å³": 4.8, "atoms around the guest (x y z from it, Å)": "N 0.48 2.06 0.05; N 1.99 -0.76 0.05; N -0.17 -0.11 -2.12; N -0.17 -0.11 2.20; N -2.31 0.55 0.05; N -0.82 -2.24 0.05; Ta 0.57 1.86 -2.16; Ta 1.80 -0.84 -2.16; Ta 0.57 1.86 2.26; Ta 2.62 1.44 0.05; Ta 1.79 -0.84 2.26; Ta -2.13 0.64 -2.15; Ta -0.91 -2.06 -2.15; Ta -2.13 0.64 2.25; Ta -1.70 2.67 0.05; Ta 1.35 -2.87 0.05; Ta -0.91 -2.06 2.25; Ta -2.92 -1.62 0.05"}, "the highest saddle, in r²SCAN": {"on a hop in which": "an atom of Ta moves 1.68 Å", "guest's nearest atoms' distances, Å": {"N": [1.89, 1.91, 2.3, 2.33]}, "guest's Bader charge, e": 0.68, "guest's Bader volume, Å³": 10.2, "guest's moment, μB": 0.0, "relaxation volume, Å³": 14.0, "atoms around the guest (x y z from it, Å)": "N 0.24 0.67 1.75; N -0.53 -1.69 -0.70; N 2.22 -0.12 -0.58; N -1.91 1.15 -0.66; Ta 2.21 -0.40 1.64; N 0.12 0.53 -2.72; N 0.74 2.63 -0.56; Ta -2.57 -1.01 -0.49; Ta 1.61 -2.27 -0.58; Ta -2.10 1.41 1.38; N -2.50 -0.71 1.68; N 1.50 -2.31 1.53; Ta -0.60 -1.43 -2.81; Ta 0.98 2.63 1.61; Ta -0.80 -0.10 3.19; Ta 2.04 -0.24 -2.77; Ta -1.82 1.26 -2.71"}, "path": {"about": "Energies here are r²SCAN's with the quicker settings, over form A, which is the lowest with the final ones. These hops can be repeated without end, and each round advances the guest by 2.13 Å along [0 0 1] on average.", "forms": {"A": {"energy, eV": 0.0, "form": "The guest lies off the sites, 2.07 Å from the nearest."}, "B": {"energy, eV": 1.55, "form": "The guest is on a site of Ta, 0.57 Å from its centre. Empty or shared site: Ta (3.4 Å from the guest). An atom of Ta (3.1 Å from the guest) lies off the sites, 2.04 Å from an atom of N. An atom of Ta (3.3 Å from the guest) lies off the sites, 2.02 Å from an atom of N."}, "C": {"energy, eV": 1.6, "form": "The guest lies off the sites, 1.64 Å from the nearest. Empty or shared sites: Ta (2.0 Å from the guest), Ta (4.5 Å from the guest). An atom of Ta (3.7 Å from the guest) lies off the sites, 2.0 Å from an atom of N. An atom of Ta (4.3 Å from the guest) lies off the sites, 2.02 Å from an atom of N."}, "D": {"energy, eV": 3.46, "form": "The guest lies off the sites, 1.55 Å from the nearest. Empty or shared sites: Ta (2.0 Å from the guest), Ta (4.4 Å from the guest). An atom of Ta (2.9 Å from the guest) lies off the sites, 1.91 Å from an atom of N. An atom of Ta (4.4 Å from the guest) lies off the sites, 2.16 Å from an atom of N."}, "E": {"energy, eV": 1.0, "form": "The guest lies off the sites, 1.74 Å from the nearest. Empty or shared site: Ta (2.3 Å from the guest). An atom of Ta (4.6 Å from the guest) lies off the sites, 2.15 Å from an atom of N."}, "F": {"energy, eV": 0.83, "form": "The guest is on a site of Ta, 0.4 Å from its centre. An atom of Ta (3.4 Å from the guest) lies off the sites, 2.15 Å from an atom of N."}}, "hops": [{"from": "B", "to": "C", "in which": "the guest moves 1.48 Å", "top, eV": 1.65}, {"from": "C", "to": "D", "in which": "an atom of Ta moves 1.68 Å", "top, eV": 4.07}, {"from": "D", "to": "E", "in which": "an atom of Ta moves 1.7 Å", "top, eV": 3.6}, {"from": "E", "to": "F", "in which": "the guest moves 2.1 Å", "top, eV": 1.08}, {"from": "F", "to": "E", "in which": "the guest moves 2.1 Å", "top, eV": 1.08}, {"from": "E", "to": "D", "in which": "an atom of Ta moves 1.7 Å", "top, eV": 3.6}, {"from": "D", "to": "C", "in which": "an atom of Ta moves 1.68 Å", "top, eV": 4.07}, {"from": "C", "to": "B", "in which": "the guest moves 1.48 Å", "top, eV": 1.65}, {"from": "B", "to": "B", "in which": "the guest moves 3.82 Å", "top, eV": 1.97}]}, "run_times": ["r²SCAN relaxation of the perfect supercell, in our DFT code (135 atoms): 188 s on 16 vCPUs (AMD EPYC).", "r²SCAN single points at the full cutoff, on the fine mesh with a search for lower electronic states, and on the coarse mesh, in our DFT code, 4 runs (135 to 136 atoms): 647 to 1,361 s each on 16 vCPUs (AMD EPYC).", "single points in PBEsol, RPBE, optB86b-vdW, in our DFT code, 2 runs (135 to 136 atoms): 196 to 551 s each on 8 vCPUs (AMD EPYC).", "relaxations of a reference crystal or molecule in each functional, in our DFT code, 8 runs (1 to 9 atoms): 5 to 170 s each on 8 vCPUs (AMD EPYC).", "a search for forms and paths with the learned potential PET-MAD-S 1.6, which only proposes structures, 2 runs (136 atoms): 3,437 to 6,409 s each on 8 vCPUs (AMD EPYC).", "a stretch of the search for the lowest path, which is many r²SCAN relaxations and elastic bands, in our DFT code, 26 runs (136 atoms): 572 to 5,132 s each on 16 vCPUs (AMD EPYC, AMD EPYC 9755, Intel Xeon).", "a search for forms and paths with the learned potential PET-OMat-S 1.0, which only proposes structures (136 atoms): 2,989 s on 8 vCPUs (AMD EPYC).", "single points in HSE06, in our DFT code (136 atoms): 57 s on one H200."]}